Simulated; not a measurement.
{"material": "P6₃/mmc Nb₂GaC(0001) on P-4m2 AlInP₂(112) [zincblende (110)]", "family": "metals on semiconductors and insulators", "design": {"substrate": "AlInP2", "film": "Nb2GaC", "fit": 1}, "method": "One abrupt interface between two stoichiometric slabs in vacuum, at 0 K, with the film strained to the substrate. Indices are on the axes of each space group's standard setting. Each crystal was relaxed beforehand in r²SCAN+rVV10 in VASP. The learned potential PET-MAD ranked its faces and endings, and with D3 chose the arrangement, and but for magnetic metals and some other magnets set the film's thinning and inner displacements and each slab's far face, which DFT holds as they are. r²SCAN+rVV10 in our DFT code (PAW, 480 eV, dipole correction) relaxed up to 6 Å on each side of the interface, and the same atoms of each slab alone, for up to three pairs of endings. The values are those of the pair with the highest work of separation less the cost of its two cuts, which is the potential's less what the bare slabs gain in DFT. Band edges are those of the unstrained bulk crystals in HSE06, plus any spin–orbit shift from r²SCAN in VASP, lined up by the atoms' potentials in each slab's middle, and followed to the interface along any field there.", "check_against_measurements": {"summary": "The barriers were compared with published measurements on 249 pairs, whatever face was measured and with a pair's two barriers related by its measured gap, and were 0.45 eV off for electrons and 0.53 for holes (root mean square), with the largest misses on wide gaps. Their differences between two substrates under one metal beat predicting none, though for electrons only narrowly without the gaps of over 5 eV, but those between two metals on one substrate didn't: they were 0.44 eV off against 0.38, though 70% of those measured at 0.2 eV or more had the right sign. The works were compared with those of 62 pairs, mostly from liquid drops on ceramics or glass and then raised by 28% (the median by which the solid metals' calculated surface energies exceed their liquids' measured surface tensions), and were 0.76 J/m² too high on average, most of all on nitrides, SiC and diamond, and their differences were worse than predicting none (1.04 against 0.54 J/m²). The dipole is unchecked. Where two metals' barriers were calculated to differ by 0.65 eV or more, the measured difference was typically a third of that, so a ranking of metals is the calculation's, and may not hold in real contacts. The 25 electron barriers that were calculated at 0.6 eV or less, with 1.5 eV or more for holes, were 0.5 eV too low on average. About a fifth of the library was added after this comparison: most of its magnets, ordered alloys and semimetals, every crystal of over 24 atoms, and those with Pr, Nd or a noble gas. Eleven electron barriers with those metals, seven of them Cr's, were then 0.77 eV off, or 0.43 without Cr on BN, which was 2.2 eV too low. Three more were stopped unfinished.", "properties": {"electron barrier": {"bar": "missed, with an error in a change of substrate of 0.63 eV, against a bar of 0.40 and 1.31 for predicting no change", "least_change_taken_as_resolved": "0.65 eV"}, "hole barrier": {"bar": "missed, with an error in a change of substrate of 0.80 eV, against a bar of 0.40 and 1.71 for predicting no change", "least_change_taken_as_resolved": "0.8 eV"}}, "failed": {"a barrier's change between two metals on one substrate": "an error of 0.44 eV, against a bar of 0.40 and 0.38 for predicting no change", "work of separation": "an error in a change of 1.04 J/m², against a bar of 0.45 and 0.54 for predicting no change"}}, "known_limit": "Against measurements of liquid metals on crystals with a gap, this method's works of separation did worse than predicting no change. They are those of ideal, clean faces, and can be many times the measured ones, above all on diamond, SiC and nitrides.", "warnings": ["AlInP₂ is a small ordered cell, which stands for a crystal whose mixed atoms are usually disordered. Its gap and band edges may differ from a random one's by a few tenths of an eV.", "Nothing tests how far the two crystals would react in time, or whether this interface could be grown. Other faces, endings or oxygen contents can give very different values."], "caution": "Some of these results are doubtful; see the notes after them.", "substrate": {"formula": "AlInP2", "space_group": "P-4m2", "lattice_lengths_A": [4.0, 4.0, 5.688], "face": "(112)", "cells_in_the_ending": 1, "outer_planes_before_relaxing": "AlInP₂, AlInP₂ at 2.1 Å", "on_the_relaxed_bare_face": "each element's outermost atom lies at a depth of 0.0 Å for P, 0.7 Å for In and 0.7 Å for Al", "hse06_gap_eV": 2.19, "r2scan_rvv10_gap_without_spin_orbit_coupling_eV": 1.84, "spin_orbit_coupling_included": true, "bare_ionisation_energy_eV": 5.84, "bare_electron_affinity_eV": 3.65}, "film": {"formula": "Nb2GaC", "space_group": "P6_3/mmc", "lattice_lengths_A": [3.126, 3.126, 13.54], "face": "(0001)", "cells_in_the_ending": 1, "outer_planes_before_relaxing": "Nb, C at 1.2 Å, Nb at 2.5 Å", "on_the_relaxed_bare_face": "each element's outermost atom lies at a depth of 0.0 Å for Nb, 1.2 Å for C and 4.6 Å for Ga", "note": "The lattice lengths are the unstrained crystal's, and the bare levels the strained film's.", "bare_work_function_eV": 4.8}, "fit": "11 cells of Nb₂GaC(0001) on 2 of AlInP₂(112), with [5-4-10] along [11-1], in 90.7 Å² and 160 atoms; the film is strained by +1.9% and −4.3% in the plane and +1.2% along its normal", "values": {"electron_barrier_eV": 0.63, "hole_barrier_eV": 1.56, "work_of_separation_J_per_m2": 3.11, "shortest_distance_across_A": 2.47, "interface_dipole_eV": 0.52}, "standard_errors": {}, "definitions": {"electron_barrier_eV": "The substrate's conduction edge less the Fermi level.", "hole_barrier_eV": "The Fermi level less the substrate's valence edge.", "work_of_separation_J_per_m2": "The energy to part the interface into two relaxed slabs, with the film still strained.", "shortest_distance_across_A": "The shortest distance between an atom of the substrate and one of the film.", "interface_dipole_eV": "How far joining raises the film's levels against the substrate's, from where a common vacuum level puts them."}, "search": ["the learned potential PET-MAD, with D3's dispersion, relaxed 64 placings of 2 pairs of endings, and has a work of separation of 3.23 J/m² for this one", "AlInP₂ ends, before relaxing and in one cell of its face, in AlInP₂, AlInP₂ at 2.1 Å", "Nb₂GaC ends, before relaxing and in one cell of its face, in Nb, C at 1.2 Å, Nb at 2.5 Å", "AlInP₂'s indices are on its ordered cell's axes, and its (112) is the (110) face of its parent zincblende"], "other_endings": [], "bonding": "shortest distance across 2.47 Å (Nb–P, the film's atom first); contacts within 1.17 times their covalent radii and 0.7 Å of both atoms' shortest: Nb–P 13.2 per nm² at 2.47–2.76 Å, Nb–Al 5.5 per nm² at 2.61–2.90 Å, Nb–In 6.6 per nm² at 2.80–3.11 Å", "structure": {"cell_A": [[0.0, 8.022, 0.0], [-11.313, 0.0, 0.0], [0.0, 0.0, 43.2]], "symbols": "P In Al P P In Al P P In Al P P In Al P P In Al P P In Al P P In Al P P In Al P P In Al P P In Al P P In Al P P In Al P P In Al P P In Al P P In Al P P In Al P P In Al P P In Al P Ga Nb C Nb Ga Nb C Nb Ga Nb C Nb Ga Nb C Nb Ga Nb C Nb Ga Nb C Nb Ga Nb C Nb Ga Nb C Nb Ga Nb C Nb Ga Nb C Nb Ga Nb C Nb Ga Nb C Nb Ga Nb C Nb Ga Nb C Nb Ga Nb C Nb Ga Nb C Nb Ga Nb C Nb Ga Nb C Nb Ga Nb C Nb Ga Nb C Nb Ga Nb C Nb Ga Nb C Nb", "substrate_atoms": 72, "positions_from_the_learned_potential_A": [[-1.48, 5.84, 6.6], [-6.05, 7.99, 7.28], [-0.42, 3.91, 7.33], [-1.68, 2.04, 6.77], [-4.26, 3.85, 8.8], [-2.83, 5.94, 8.78], [-2.84, 1.95, 8.83], [-4.23, 0.02, 9.0], [-1.43, 1.86, 10.78], [-5.68, 3.96, 10.92], [-5.67, 7.96, 10.91], [-1.46, 6.05, 10.95], [-4.24, 7.88, 12.8], [-2.83, 1.95, 12.89], [-2.83, 5.96, 12.89], [-4.24, 4.05, 12.98], [-1.41, 5.88, 14.81], [-5.66, 7.98, 14.9], [-5.66, 3.97, 14.9], [-1.41, 2.05, 14.99], [-4.24, 3.89, 16.81], [-2.83, 5.98, 16.9], [-2.83, 1.97, 16.9], [-4.24, 0.06, 16.99], [-1.41, 1.86, 18.87], [-5.71, 3.94, 18.84], [-5.69, 0.01, 18.83], [-1.43, 6.05, 19.08], [-4.23, 8.01, 20.67], [-2.69, 2.05, 21.06], [-2.98, 6.02, 20.91], [-4.29, 4.04, 20.88], [-2.68, 6.12, 23.28], [-5.39, 7.76, 22.82], [-5.29, 3.73, 22.96], [-1.56, 2.94, 23.24], [-7.13, 5.84, 6.6], [-0.39, 7.99, 7.28], [-6.08, 3.91, 7.33], [-7.33, 2.04, 6.77], [-9.92, 3.85, 8.8], [-8.49, 5.94, 8.78], [-8.5, 1.95, 8.83], [-9.89, 0.02, 9.0], [-7.09, 1.86, 10.78], [-0.03, 3.96, 10.92], [-0.02, 7.96, 10.91], [-7.11, 6.05, 10.95], [-9.9, 7.88, 12.8], [-8.48, 1.95, 12.89], [-8.48, 5.96, 12.89], [-9.9, 4.05, 12.98], [-7.07, 5.88, 14.81], [-0.0, 7.98, 14.9], [-0.0, 3.97, 14.9], [-7.07, 2.05, 14.99], [-9.9, 3.89, 16.81], [-8.48, 5.98, 16.9], [-8.48, 1.97, 16.9], [-9.9, 0.06, 16.99], [-7.13, 1.87, 18.84], [-0.01, 3.96, 18.88], [-0.01, 7.97, 18.89], [-7.03, 6.09, 19.01], [-9.91, 7.85, 20.8], [-8.46, 1.9, 21.0], [-8.41, 5.98, 20.92], [-9.78, 4.07, 20.88], [-7.55, 5.86, 23.17], [-11.16, 7.41, 22.91], [-10.73, 4.43, 22.96], [-7.06, 1.83, 23.16], [-3.79, 0.76, 36.6], [-5.16, 1.96, 34.47], [-3.44, 2.43, 33.23], [-3.78, 0.71, 31.98], [-5.14, 1.9, 29.8], [-3.77, 0.72, 27.58], [-3.44, 2.41, 26.29], [-5.21, 1.96, 25.11], [-5.85, 6.59, 36.6], [-7.22, 7.79, 34.47], [-5.5, 0.24, 33.23], [-5.84, 6.55, 31.98], [-7.2, 7.73, 29.8], [-5.83, 6.56, 27.61], [-5.52, 0.25, 26.36], [-7.22, 7.8, 25.04], [-4.82, 3.68, 36.6], [-6.19, 4.88, 34.47], [-4.47, 5.35, 33.23], [-4.81, 3.63, 31.98], [-6.17, 4.81, 29.8], [-4.78, 3.62, 27.57], [-4.46, 5.35, 26.36], [-6.23, 4.94, 25.19], [-8.93, 7.32, 36.6], [-10.3, 0.5, 34.47], [-8.59, 0.97, 33.23], [-8.92, 7.28, 31.98], [-10.28, 0.44, 29.8], [-8.89, 7.29, 27.62], [-8.52, 1.0, 26.41], [-10.29, 0.5, 25.35], [-7.9, 4.41, 36.6], [-9.27, 5.6, 34.47], [-7.56, 6.08, 33.23], [-7.89, 4.36, 31.98], [-9.25, 5.54, 29.8], [-7.88, 4.36, 27.62], [-7.58, 6.11, 26.4], [-9.26, 5.61, 25.1], [-6.87, 1.49, 36.6], [-8.24, 2.69, 34.47], [-6.53, 3.16, 33.23], [-6.87, 1.44, 31.98], [-8.23, 2.63, 29.8], [-6.84, 1.46, 27.62], [-6.54, 3.17, 26.34], [-8.29, 2.69, 25.15], [-0.7, 0.03, 36.6], [-2.07, 1.23, 34.47], [-0.36, 1.7, 33.23], [-0.7, 8.01, 31.98], [-2.06, 1.17, 29.8], [-0.71, 7.99, 27.65], [-0.41, 1.68, 26.43], [-2.03, 1.24, 25.09], [-10.99, 5.14, 36.6], [-1.05, 6.33, 34.47], [-10.64, 6.81, 33.23], [-10.98, 5.09, 31.98], [-1.03, 6.27, 29.8], [-10.99, 5.08, 27.64], [-10.62, 6.77, 26.45], [-1.02, 6.32, 25.17], [-9.96, 2.22, 36.6], [-0.02, 3.42, 34.47], [-9.61, 3.89, 33.23], [-9.95, 2.17, 31.98], [-11.31, 3.35, 29.8], [-9.95, 2.19, 27.66], [-9.61, 3.92, 26.43], [-0.02, 3.37, 25.24], [-2.76, 5.87, 36.6], [-4.13, 7.06, 34.47], [-2.41, 7.54, 33.23], [-2.75, 5.82, 31.98], [-4.11, 7.0, 29.8], [-2.75, 5.78, 27.62], [-2.39, 7.52, 26.39], [-4.06, 7.06, 25.18], [-1.73, 2.95, 36.6], [-3.1, 4.15, 34.47], [-1.39, 4.62, 33.23], [-1.72, 2.9, 31.98], [-3.08, 4.08, 29.8], [-1.77, 2.89, 27.62], [-1.4, 4.6, 26.37], [-3.07, 4.15, 25.0]], "relaxed_positions_A": [[-1.48, 5.84, 6.6], [-6.05, 7.99, 7.28], [-0.42, 3.91, 7.33], [-1.68, 2.04, 6.77], [-4.26, 3.85, 8.8], [-2.83, 5.94, 8.78], [-2.84, 1.95, 8.83], [-4.23, 0.02, 9.0], [-1.43, 1.86, 10.78], [-5.68, 3.96, 10.92], [-5.67, 7.96, 10.91], [-1.46, 6.05, 10.95], [-4.24, 7.88, 12.8], [-2.83, 1.95, 12.89], [-2.83, 5.96, 12.89], [-4.24, 4.05, 12.98], [-1.41, 5.88, 14.81], [-5.66, 7.98, 14.9], [-5.66, 3.97, 14.9], [-1.41, 2.05, 14.99], [-4.24, 3.89, 16.81], [-2.83, 5.98, 16.9], [-2.83, 1.97, 16.9], [-4.24, 0.06, 16.99], [-1.41, 1.87, 18.86], [-5.71, 3.93, 18.86], [-5.66, 0.0, 18.85], [-1.45, 6.05, 19.1], [-4.23, 8.08, 20.7], [-2.67, 2.12, 21.07], [-3.02, 6.07, 20.96], [-4.3, 4.08, 20.92], [-2.73, 6.14, 23.34], [-5.37, 7.94, 22.89], [-5.16, 3.83, 23.08], [-1.62, 2.9, 23.33], [-7.13, 5.84, 6.6], [-0.39, 7.99, 7.28], [-6.08, 3.91, 7.33], [-7.33, 2.04, 6.77], [-9.92, 3.85, 8.8], [-8.49, 5.94, 8.78], [-8.5, 1.95, 8.83], [-9.89, 0.02, 9.0], [-7.09, 1.86, 10.78], [-0.03, 3.96, 10.92], [-0.02, 7.96, 10.91], [-7.11, 6.05, 10.95], [-9.9, 7.88, 12.8], [-8.48, 1.95, 12.89], [-8.48, 5.96, 12.89], [-9.9, 4.05, 12.98], [-7.07, 5.88, 14.81], [0.0, 7.98, 14.9], [0.0, 3.97, 14.9], [-7.07, 2.05, 14.99], [-9.9, 3.89, 16.81], [-8.48, 5.98, 16.9], [-8.48, 1.97, 16.9], [-9.9, 0.06, 16.99], [-7.11, 1.85, 18.81], [-0.02, 3.97, 18.91], [-0.01, 7.95, 18.91], [-7.01, 6.09, 18.99], [-9.9, 7.8, 20.8], [-8.39, 1.82, 21.0], [-8.37, 5.96, 20.94], [-9.69, 4.0, 20.84], [-7.58, 5.93, 23.22], [-10.97, 7.15, 22.97], [-10.36, 4.13, 23.04], [-7.19, 1.91, 23.26], [-3.87, 0.81, 36.7], [-5.24, 2.0, 34.57], [-3.53, 2.48, 33.34], [-3.86, 0.76, 32.09], [-5.22, 1.94, 29.91], [-3.89, 0.76, 27.71], [-3.53, 2.47, 26.41], [-5.3, 2.01, 25.19], [-5.93, 6.64, 36.7], [-7.3, 7.84, 34.57], [-5.58, 0.29, 33.34], [-5.92, 6.59, 32.09], [-7.28, 7.78, 29.91], [-5.93, 6.61, 27.72], [-5.6, 0.3, 26.44], [-7.29, 7.86, 25.09], [-4.9, 3.72, 36.7], [-6.27, 4.92, 34.57], [-4.55, 5.39, 33.34], [-4.89, 3.68, 32.09], [-6.25, 4.86, 29.91], [-4.88, 3.67, 27.67], [-4.56, 5.4, 26.44], [-6.33, 4.98, 25.27], [-9.01, 7.37, 36.7], [-10.38, 0.54, 34.57], [-8.67, 1.02, 33.34], [-9.01, 7.32, 32.09], [-10.36, 0.48, 29.91], [-8.98, 7.34, 27.71], [-8.64, 1.04, 26.47], [-10.4, 0.59, 25.37], [-7.99, 4.45, 36.7], [-9.35, 5.65, 34.57], [-7.64, 6.12, 33.34], [-7.98, 4.4, 32.09], [-9.34, 5.59, 29.91], [-7.98, 4.42, 27.73], [-7.66, 6.16, 26.49], [-9.33, 5.67, 25.16], [-6.96, 1.53, 36.7], [-8.33, 2.73, 34.57], [-6.61, 3.2, 33.34], [-6.95, 1.49, 32.09], [-8.31, 2.67, 29.91], [-6.95, 1.5, 27.7], [-6.63, 3.23, 26.44], [-8.39, 2.75, 25.25], [-0.79, 0.08, 36.7], [-2.16, 1.27, 34.57], [-0.44, 1.75, 33.34], [-0.78, 8.05, 32.09], [-2.14, 1.21, 29.91], [-0.8, 8.06, 27.74], [-0.49, 1.75, 26.52], [-2.16, 1.31, 25.22], [-11.07, 5.18, 36.7], [-1.13, 6.38, 34.57], [-10.72, 6.85, 33.34], [-11.06, 5.13, 32.09], [-1.11, 6.32, 29.91], [-11.06, 5.16, 27.73], [-10.71, 6.87, 26.49], [-1.14, 6.41, 25.25], [-10.04, 2.26, 36.7], [-0.1, 3.46, 34.57], [-9.7, 3.93, 33.34], [-10.03, 2.22, 32.09], [-11.39, 3.4, 29.91], [-10.04, 2.24, 27.76], [-9.71, 3.98, 26.51], [-0.11, 3.44, 25.32], [-2.84, 5.91, 36.7], [-4.21, 7.11, 34.57], [-2.5, 7.58, 33.34], [-2.83, 5.86, 32.09], [-4.19, 7.05, 29.91], [-2.84, 5.85, 27.72], [-2.49, 7.57, 26.5], [-4.15, 7.1, 25.27], [-1.81, 2.99, 36.7], [-3.18, 4.19, 34.57], [-1.47, 4.66, 33.34], [-1.81, 2.95, 32.09], [-3.17, 4.13, 29.91], [-1.84, 2.96, 27.72], [-1.48, 4.67, 26.47], [-3.14, 4.21, 25.12]], "largest_force_eV_per_A": 0.07}, "notes_on_the_results": {"warnings": ["The joined cell has rearranged, moving an atom of P in AlInP₂ by 1.4 Å, and another search could end elsewhere.", "The crystals have begun to react or mix, and the values include that. These atoms have lost at least half of their shortest bonds to their own crystal, and are bonded to the other: 1 P of AlInP₂ (from Al to Nb)."]}, "run_times": ["structure search with the learned potential PET-MAD and D3 (160 atoms): 485 s on 16 vCPUs (AMD EPYC).", "r²SCAN+rVV10 potentials and edges of a bulk crystal in our DFT code (4 atoms): 5 s on 16 vCPUs (AMD EPYC).", "HSE06 band edges of a bulk crystal in our DFT code (4 atoms): 7 s on 16 vCPUs (AMD EPYC).", "r²SCAN+rVV10 relaxation of a slab in our DFT code, 3 runs (72 to 160 atoms): 76 to 604 s each on 16 vCPUs (Intel Xeon).", "r²SCAN+rVV10 single point of a slab in our DFT code (160 atoms): 161 s on 60 vCPUs (Intel Xeon).", "r²SCAN+rVV10 single point of a slab in our DFT code, 2 runs (72 to 88 atoms): 43 to 70 s each on 16 vCPUs (AMD EPYC, Intel Xeon)."]}